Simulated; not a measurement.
{"series": "The 180° wall on (110), with the tetragonal pattern reversed and the polar layers in register, moving so that each oxygen stays within its own tetrahedron of cations, in crystals of the fluorite family on their own lattices", "what_changes": "the crystal", "about": "These values are gathered from the members' own records, and the series may have further members that aren't given here. A pair of members is compared in the methods that have both. The methods disagree on it if two put it in opposite orders, each by more than any stated margin, and it's otherwise too close to tell if one is within that margin. Signs are counted likewise. A percentage is null where the mean size is within the margin. Agreement between methods doesn't show that they're right.", "quantities": [{"quantity": "the wall's energy, in mJ/m²", "methods_and_checks": ["Plane-wave PAW DFT at 0 K in the DFT code. r²SCAN+rVV10, r²SCAN and PBEsol each have their own structures, and the LDA and HSE06 are single points on the first's, scaled to their own lattices. No directly measured wall energy was found to check these against."], "members": [{"member": "HfO₂", "r²SCAN+rVV10": 171.3, "r²SCAN": 184.7, "PBEsol": 165.7, "LDA": 167.5, "HSE06": 200.4}, {"member": "Hf₀.₅Zr₀.₅O₂ (ordered, in planes that alternate along c)", "r²SCAN+rVV10": 163.5, "r²SCAN": 178.1, "PBEsol": 159.8, "LDA": 160.7, "HSE06": 196.8}, {"member": "ZrO₂", "r²SCAN+rVV10": 156.3, "r²SCAN": 172.3, "PBEsol": 154.2, "LDA": 154.3, "HSE06": 193.8}], "agreement": {"margin": 2.0, "all methods": {"on_each_member's_sign": {"agree": 3, "disagree": 0}, "on_each_pair's_order": {"agree": 3, "disagree": 0}}, "r²SCAN against r²SCAN+rVV10": {"on_each_member's_sign": {"agree": 3, "disagree": 0}, "on_each_pair's_order": {"agree": 3, "disagree": 0}, "mean_difference": 14.7, "mean_absolute_difference_as_percent_of_the_mean_size": 9.0, "mean_absolute_difference_in_changes_between_members_as_percent_of_their_mean_size": 17.3}, "PBEsol against r²SCAN+rVV10": {"on_each_member's_sign": {"agree": 3, "disagree": 0}, "on_each_pair's_order": {"agree": 3, "disagree": 0}, "mean_difference": -3.8, "mean_absolute_difference_as_percent_of_the_mean_size": 2.3, "mean_absolute_difference_in_changes_between_members_as_percent_of_their_mean_size": 23.3}, "LDA against r²SCAN+rVV10": {"on_each_member's_sign": {"agree": 3, "disagree": 0}, "on_each_pair's_order": {"agree": 3, "disagree": 0}, "mean_difference": -2.87, "mean_absolute_difference_as_percent_of_the_mean_size": 1.8, "mean_absolute_difference_in_changes_between_members_as_percent_of_their_mean_size": 12.0}, "HSE06 against r²SCAN+rVV10": {"on_each_member's_sign": {"agree": 3, "disagree": 0}, "on_each_pair's_order": {"agree": 3, "disagree": 0}, "mean_difference": 33.3, "mean_absolute_difference_as_percent_of_the_mean_size": 20.3, "mean_absolute_difference_in_changes_between_members_as_percent_of_their_mean_size": 56.0}}}, {"quantity": "the barrier to one step of the whole wall, in mJ/m²", "methods_and_checks": ["Plane-wave PAW DFT at 0 K in the DFT code. r²SCAN+rVV10, r²SCAN and PBEsol each have their own structures, and the LDA and HSE06 are single points on the first's, scaled to their own lattices. These barriers are for a periodic cell, and none has been checked against a measurement. In AlN eight defects' effects on one changed by 100% of their mean size, on average, in a cell of twice the area."], "members": [{"member": "HfO₂", "r²SCAN+rVV10": 669.7, "r²SCAN": 616.2, "PBEsol": 602.8, "HSE06": 575.2}, {"member": "Hf₀.₅Zr₀.₅O₂ (ordered, in planes that alternate along c)", "r²SCAN+rVV10": 610.6, "r²SCAN": 584.5, "PBEsol": 558.5, "LDA": 560.1, "HSE06": 541.7}, {"member": "ZrO₂", "r²SCAN+rVV10": 535.5, "r²SCAN": 514.3, "PBEsol": 489.5, "LDA": 475.0, "HSE06": 482.4}]}]}